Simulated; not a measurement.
{"series": "The wires of Pd2Al3 (D513) along [2-1-10]", "what_changes": "the diameter, and with it the cross-section's shape and any surplus element", "about": "These values are gathered from the members' own records, and the series may have further members that aren't given here. A pair of members is compared in the methods that have both. The methods disagree on it if two put it in opposite orders, each by more than any stated margin, and it's otherwise too close to tell if one is within that margin. Signs are counted likewise. A percentage is null where the mean size is within the margin. Agreement between methods doesn't show that they're right.", "quantities": [{"quantity": "the ballistic conductance per area along [2-1-10], in 1/(fΩ m²)", "methods_and_checks": ["Plane-wave DFT in VASP, for perfect, free-standing cuts through the crystal, relaxed in r²SCAN in their shortest repeat, and scaled to each other method's lattice. PBEsol+SOC has spin–orbit coupling. Sizes are nominal. The ballistic conductance counts the open channels at 300 K, and isn't a resistivity. It hasn't been checked against measurements."], "members": [{"member": "0.49 nm, of Al3Pd2", "note": "An atom moved by 0.6 Å from the ideal cut, so this has partly rebuilt itself, and may no longer have the named faces or the crystal's packing.", "r²SCAN": 1.23, "PBEsol": 1.24, "RPBE": 1.2, "PBEsol+SOC": 1.24}, {"member": "0.58 nm, of Al4Pd3", "r²SCAN": 1.1, "PBEsol": 1.22, "RPBE": 1.28, "PBEsol+SOC": 1.2}, {"member": "0.76 nm, of Al7Pd5", "note": "An atom moved by 0.7 Å from the ideal cut, so this has partly rebuilt itself, and may no longer have the named faces or the crystal's packing.", "r²SCAN": 0.575, "PBEsol": 0.586, "RPBE": 0.553, "PBEsol+SOC": 0.583}, {"member": "0.98 nm, of Al12Pd8", "r²SCAN": 0.856, "PBEsol": 0.842, "RPBE": 0.775, "PBEsol+SOC": 0.816}, {"member": "1.20 nm, of Al18Pd12", "r²SCAN": 0.434, "PBEsol": 0.443, "RPBE": 0.445, "PBEsol+SOC": 0.443}], "agreement": {"margin": 0.02, "all methods": {"on_each_member's_sign": {"agree": 5, "disagree": 0}, "on_each_pair's_order": {"agree": 9, "disagree": 1}}, "PBEsol against r²SCAN": {"on_each_member's_sign": {"agree": 5, "disagree": 0}, "on_each_pair's_order": {"agree": 9, "disagree": 0, "too_close_to_tell": 1}, "mean_difference": 0.0272, "mean_absolute_difference_as_percent_of_the_mean_size": 3.9, "mean_absolute_difference_in_changes_between_members_as_percent_of_their_mean_size": 12.8}, "RPBE against r²SCAN": {"on_each_member's_sign": {"agree": 5, "disagree": 0}, "on_each_pair's_order": {"agree": 9, "disagree": 1}, "mean_difference": 0.0116, "mean_absolute_difference_as_percent_of_the_mean_size": 7.7, "mean_absolute_difference_in_changes_between_members_as_percent_of_their_mean_size": 26.6}, "PBEsol+SOC against r²SCAN": {"on_each_member's_sign": {"agree": 5, "disagree": 0}, "on_each_pair's_order": {"agree": 10, "disagree": 0}, "mean_difference": 0.0174, "mean_absolute_difference_as_percent_of_the_mean_size": 4.0, "mean_absolute_difference_in_changes_between_members_as_percent_of_their_mean_size": 13.3}}}, {"quantity": "the excess energy over the bulk and any surplus element, for the nominal surface, in J/m²", "methods_and_checks": ["Plane-wave DFT in VASP, for perfect, free-standing cuts through the crystal, relaxed in r²SCAN in their shortest repeat, and scaled to each other method's lattice. PBEsol+SOC has spin–orbit coupling. Sizes are nominal. The ballistic conductance counts the open channels at 300 K, and isn't a resistivity. It hasn't been checked against measurements."], "members": [{"member": "0.49 nm, of Al3Pd2", "note": "An atom moved by 0.6 Å from the ideal cut, so this has partly rebuilt itself, and may no longer have the named faces or the crystal's packing.", "r²SCAN": 1.74, "PBEsol": 1.78, "RPBE": 1.38}, {"member": "0.58 nm, of Al4Pd3", "r²SCAN": 1.64, "PBEsol": 1.7, "RPBE": 1.25}, {"member": "0.76 nm, of Al7Pd5", "note": "An atom moved by 0.7 Å from the ideal cut, so this has partly rebuilt itself, and may no longer have the named faces or the crystal's packing.", "r²SCAN": 1.81, "PBEsol": 1.86, "RPBE": 1.42}, {"member": "0.98 nm, of Al12Pd8", "r²SCAN": 1.84, "PBEsol": 1.87, "RPBE": 1.48}, {"member": "1.20 nm, of Al18Pd12", "r²SCAN": 1.88, "PBEsol": 1.91, "RPBE": 1.51}], "agreement": {"margin": 0.03, "all methods": {"on_each_member's_sign": {"agree": 5, "disagree": 0}, "on_each_pair's_order": {"agree": 8, "disagree": 0, "too_close_to_tell": 2}}, "PBEsol against r²SCAN": {"on_each_member's_sign": {"agree": 5, "disagree": 0}, "on_each_pair's_order": {"agree": 9, "disagree": 0, "too_close_to_tell": 1}, "mean_difference": 0.042, "mean_absolute_difference_as_percent_of_the_mean_size": 2.4, "mean_absolute_difference_in_changes_between_members_as_percent_of_their_mean_size": 13.8}, "RPBE against r²SCAN": {"on_each_member's_sign": {"agree": 5, "disagree": 0}, "on_each_pair's_order": {"agree": 8, "disagree": 0, "too_close_to_tell": 2}, "mean_difference": -0.374, "mean_absolute_difference_as_percent_of_the_mean_size": 21.0, "mean_absolute_difference_in_changes_between_members_as_percent_of_their_mean_size": 15.5}}}]}